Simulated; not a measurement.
{"series": "Wet etching by HF₂⁻ with NH₄⁺, with 3 further water molecules: Si(SiH₃)–SiH₃, with OH or F on the centre", "what_changes": "the number of F groups on the centre", "about": "These values are gathered from the members' own records, and the series may have further members that aren't given here. A pair of members is compared in the methods that have both. The methods disagree on it if two put it in opposite orders, each by more than any stated margin, and it's otherwise too close to tell if one is within that margin. Signs are counted likewise. A percentage is null where the mean size is within the margin. Agreement between methods doesn't show that they're right.", "quantities": [{"quantity": "the free-energy barrier at 25 °C, in kJ/mol, as the largest rise from the separate reactants, their complex or an intermediate", "methods_and_checks": ["Each cluster is a free molecule, whose name gives the bond that breaks after a dash, or as atoms 1 and 2 of its SMILES, and one step's rate isn't a film's etch rate. The functionals' values are def2-TZVPD single points by PySCF 2.15.1, in SMD water unless another continuum is named, on B3LYP-D4's structures, which a learned potential proposed, and with B3LYP-D4's vibrations. Any CCSD(T) is Psi4 1.11's DLPNO, with MP2's correction to the basis limit and ωB97M-V's solvation. The separate reactants are the cluster alone, and the etchant with its waters, each at 1 mol/L but for water, which is pure. Every method's barrier is along the path whose top is the lowest found by ωB97M-V, though it may start from a minimum beside that path, and every method's highest free energy is on that same path, which needn't be the lowest by the other methods. These calculations missed their check against measurements. ωB97M-V's barriers are 13 kJ/mol (17%) off on average for molecules in water, and order 49 of 53 clearly different pairs rightly, but its differences are about as far off as the measured ones are large. Against films' etch rates it's 27 kJ/mol (30%) off for Si, Ge and their compounds, and 44 (54%) too low for metals' oxides. It orders only 24 of 35 clear pairs of films rightly, and wrongly makes nitride faster than silica in dilute HF, and Ge slower than Si in H₂O₂.", "The etchant's parts start together, and the cost of bringing them together from a dilute bath is left out."], "members": [{"member": "Si(SiH₃)(OH)₂–SiH₃", "note": "Associative. Its zero leaves out the coming together of HF₂⁻ and NH₄⁺ from a dilute bath, whose free energy is +11 kJ/mol by ωB97M-V at 1 mol/L, from three waters round each.", "ωB97M-V": 53.9, "PBE0-D3(BJ)": 59.2, "r²SCAN-D4": 53.0, "LC-ωPBE-D3(BJ)": 74.6, "ωB97M-V in C-PCM": 53.1}, {"member": "Si(SiH₃)F₂–SiH₃", "note": "Associative. Its zero leaves out the coming together of HF₂⁻ and NH₄⁺ from a dilute bath, whose free energy is +11 kJ/mol by ωB97M-V at 1 mol/L, from three waters round each. Its record lists a doubt.", "ωB97M-V": 62.5, "PBE0-D3(BJ)": 74.2, "r²SCAN-D4": 65.0, "LC-ωPBE-D3(BJ)": 85.4, "ωB97M-V in C-PCM": 69.3}], "agreement": {"margin": 4.0, "all methods": {"on_each_member's_sign": {"agree": 2, "disagree": 0}, "on_each_pair's_order": {"agree": 1, "disagree": 0}}, "PBE0-D3(BJ) against ωB97M-V": {"on_each_member's_sign": {"agree": 2, "disagree": 0}, "on_each_pair's_order": {"agree": 1, "disagree": 0}, "mean_difference": 8.5, "mean_absolute_difference_as_percent_of_the_mean_size": 14.6, "mean_absolute_difference_in_changes_between_members_as_percent_of_their_mean_size": 74.4}, "r²SCAN-D4 against ωB97M-V": {"on_each_member's_sign": {"agree": 2, "disagree": 0}, "on_each_pair's_order": {"agree": 1, "disagree": 0}, "mean_difference": 0.8, "mean_absolute_difference_as_percent_of_the_mean_size": 2.9, "mean_absolute_difference_in_changes_between_members_as_percent_of_their_mean_size": 39.5}, "LC-ωPBE-D3(BJ) against ωB97M-V": {"on_each_member's_sign": {"agree": 2, "disagree": 0}, "on_each_pair's_order": {"agree": 1, "disagree": 0}, "mean_difference": 21.8, "mean_absolute_difference_as_percent_of_the_mean_size": 37.5, "mean_absolute_difference_in_changes_between_members_as_percent_of_their_mean_size": 25.6}, "ωB97M-V in C-PCM against ωB97M-V": {"on_each_member's_sign": {"agree": 2, "disagree": 0}, "on_each_pair's_order": {"agree": 1, "disagree": 0}, "mean_difference": 3.0, "mean_absolute_difference_as_percent_of_the_mean_size": 6.5, "mean_absolute_difference_in_changes_between_members_as_percent_of_their_mean_size": 88.4}}}, {"quantity": "the path's highest free energy above the separate reactants at 25 °C, in kJ/mol", "methods_and_checks": ["Each cluster is a free molecule, whose name gives the bond that breaks after a dash, or as atoms 1 and 2 of its SMILES, and one step's rate isn't a film's etch rate. The functionals' values are def2-TZVPD single points by PySCF 2.15.1, in SMD water unless another continuum is named, on B3LYP-D4's structures, which a learned potential proposed, and with B3LYP-D4's vibrations. Any CCSD(T) is Psi4 1.11's DLPNO, with MP2's correction to the basis limit and ωB97M-V's solvation. The separate reactants are the cluster alone, and the etchant with its waters, each at 1 mol/L but for water, which is pure. Every method's barrier is along the path whose top is the lowest found by ωB97M-V, though it may start from a minimum beside that path, and every method's highest free energy is on that same path, which needn't be the lowest by the other methods. These calculations missed their check against measurements. ωB97M-V's barriers are 13 kJ/mol (17%) off on average for molecules in water, and order 49 of 53 clearly different pairs rightly, but its differences are about as far off as the measured ones are large. Against films' etch rates it's 27 kJ/mol (30%) off for Si, Ge and their compounds, and 44 (54%) too low for metals' oxides. It orders only 24 of 35 clear pairs of films rightly, and wrongly makes nitride faster than silica in dilute HF, and Ge slower than Si in H₂O₂.", "The etchant's parts start together, and the cost of bringing them together from a dilute bath is left out."], "members": [{"member": "Si(SiH₃)(OH)₂–SiH₃", "ωB97M-V": 53.9, "PBE0-D3(BJ)": 59.2, "r²SCAN-D4": 53.0, "LC-ωPBE-D3(BJ)": 74.6, "ωB97M-V in C-PCM": 53.1}, {"member": "Si(SiH₃)F₂–SiH₃", "ωB97M-V": 62.5, "PBE0-D3(BJ)": 74.2, "r²SCAN-D4": 63.2, "LC-ωPBE-D3(BJ)": 85.4, "ωB97M-V in C-PCM": 69.3}], "agreement": {"margin": 4.0, "all methods": {"on_each_member's_sign": {"agree": 2, "disagree": 0}, "on_each_pair's_order": {"agree": 1, "disagree": 0}}, "PBE0-D3(BJ) against ωB97M-V": {"on_each_member's_sign": {"agree": 2, "disagree": 0}, "on_each_pair's_order": {"agree": 1, "disagree": 0}, "mean_difference": 8.5, "mean_absolute_difference_as_percent_of_the_mean_size": 14.6, "mean_absolute_difference_in_changes_between_members_as_percent_of_their_mean_size": 74.4}, "r²SCAN-D4 against ωB97M-V": {"on_each_member's_sign": {"agree": 2, "disagree": 0}, "on_each_pair's_order": {"agree": 1, "disagree": 0}, "mean_difference": -0.1, "mean_absolute_difference_as_percent_of_the_mean_size": 1.4, "mean_absolute_difference_in_changes_between_members_as_percent_of_their_mean_size": 18.6}, "LC-ωPBE-D3(BJ) against ωB97M-V": {"on_each_member's_sign": {"agree": 2, "disagree": 0}, "on_each_pair's_order": {"agree": 1, "disagree": 0}, "mean_difference": 21.8, "mean_absolute_difference_as_percent_of_the_mean_size": 37.5, "mean_absolute_difference_in_changes_between_members_as_percent_of_their_mean_size": 25.6}, "ωB97M-V in C-PCM against ωB97M-V": {"on_each_member's_sign": {"agree": 2, "disagree": 0}, "on_each_pair's_order": {"agree": 1, "disagree": 0}, "mean_difference": 3.0, "mean_absolute_difference_as_percent_of_the_mean_size": 6.5, "mean_absolute_difference_in_changes_between_members_as_percent_of_their_mean_size": 88.4}}}]}